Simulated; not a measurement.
{"title": "Electromigration barriers: the Ni antisite with a vacancy in NiSi2", "crystal": {"formula": "NiSi2", "structure": "fluorite", "space group": "Fm-3m (225)", "note": "Which defect holds an excess of Si is unsure. ", "r²SCAN conventional cell's edges in Å, and its angles": [5.386, 5.386, 5.386, 90.0, 90.0, 90.0]}, "method": "Plane-wave PAW DFT in our DFT code, in a periodic cell of 96 sites, at the perfect crystal's lattice at 0 K, with no spin–orbit coupling or zero-point energy. The learned potential PET-MAD proposed the starting structures, and gives none of the values. Structures and vibrations are r²SCAN's, without spin, with 0.25 eV of Gaussian smearing and k-points about 0.21 Å⁻¹ apart. Energies are single points on an interpolated mesh that is three times as fine, extrapolated from 0.15 eV of smearing to none, each with a search for lower electronic and magnetic states at 0.41 Å⁻¹. PBEsol and RPBE take those structures, scaled to their own volumes of the crystal. The smooth cutoff's middle is 480 eV in r²SCAN and 360 eV in the others. Each energy is corrected to zero pressure, by r²SCAN's stress and bulk modulus. The vibrations of form 2 were run separately, in 10 minutes on an H100, and aren't among its listed runs.", "lab_check": "This method missed its lab check. The main method differed from the measured values of 12 energies of vacancies' formation and migration by 12% on average; 5 elements' activation energies of self-diffusion by 3% on average; 5 elements' diffusion coefficients at high temperatures by a factor of 6.9 on average (all too low); 7 tracers' activation energies in compounds by 27% on average (5 too high); and 4 tracers' diffusion coefficients in compounds by a factor of 110 on average (all too low). Those are in Al, Co, Cu, Mo, MoSi2, Ni2Si, Ni3Al, NiAl, TiAl and W, and we found no firm value for Ru, Rh or Ir. Only the compounds' tracers were outside our limits. Compounds were taken as exactly stoichiometric, though a slight excess of one element can move their energies by more than these misses.", "our_tests": "In r²SCAN, in five or six crystals of high symmetry, cells of over twice the size moved 24 single defects' formation energies by 2% on average (0.13 eV at most), and 10 vacancies' barriers by 2% (0.08 eV). One of those cells' 9 searches for an interstitial missed its lowest form, by 0.2 eV. Denser k-points moved such energies by under 1% on average, and prefactors by up to threefold. A second search, on another potential, repeated 20 of 20 defects' barriers, and VASP's single points differed on 13 by under 1% on average (0.04 eV at most). A search can still miss a lower form or route. ", "about": "As this defect travels it carries 1 Ni atom with it and 2 Si atoms the other way. A migration barrier is the highest saddle of the lowest route found on which the defect advances without end, over the lowest form that has the same atoms, which needn't lie on that route. How much it carries depends on its number too, so the activation energy adds its formation energy, with atoms taken from or given to the bulk. That is an effective energy at 300 °C, with the chemical potentials that the bulk's single defects set at the exact composition. Rates are from classical harmonic transition-state theory, with the forms in equilibrium with each other, and are poor for barriers under about 0.15 eV. All methods use r²SCAN's vibrations of all the free atoms, in which any mode under 1.0 THz counts as that, but for a saddle's unstable one. Diffusion is that of a walk on the listed hops. A hop with no prefactor of its own takes that of r²SCAN's limiting one, and a form with no vibrations of its own takes the entropy of r²SCAN's lowest. The walk's count of parallel paths can be threefold off. The temperatures stand for a working chip, an accelerated test and the hottest step in making its wiring, at zero pressure. The current's force isn't calculated here. Lengths are in Å, volumes in Å³, charges in e and moments in μB. Bader charges are rough, and are left out where the program found their basins unstable.", "search": {"about": "The potential tried hops of near atoms of either element into an empty site, and of two in a chain where one alone fell back. The defect had to stay within about 5 Å across, with at most three further misplaced atoms or empty sites. It sought no saddle over 7 eV. r²SCAN screened the likely hops by single points, and refined the lowest routes by climbing-image elastic bands.", "on the potential": {"forms": 74, "elastic bands": 146}, "in r²SCAN": {"single points": 17, "relaxations": 5, "elastic bands": 2}}, "effective formation energy of its lowest form, eV": {"r²SCAN": 2.11, "PBEsol": 1.76, "RPBE": 1.68, "spread": "0.43 eV, or 23% of their mean size"}, "binding energy of form 1 against its parts far apart (Si vacancy and Ni on Si's site), in eV, positive if bound": {"r²SCAN": -0.17, "PBEsol": -0.12, "RPBE": -0.08}, "supercell": [[-10.7722, 0.0, 0.0], [0.0, 0.0, -10.7722], [0.0, -10.7722, 0.0]], "perfect crystal, in r²SCAN": {"Si": {"mean Bader charge": 0.49, "mean Bader volume": 12.9}, "Ni": {"mean Bader charge": -0.98, "mean Bader volume": 13.2}}, "forms, with energies over each method's lowest": [{"form": 1, "energy, eV": {"r²SCAN": 0.0, "PBEsol": 0.0, "RPBE": 0.0}, "in r²SCAN": {"parts": [{"part": "Si vacancy", "neighbours": {"Ni": "4 at 2.42", "Si": "3 at 2.60, 3 at 2.62"}, "neighbours in the perfect cell": {"Ni": "4 at 2.33", "Si": "6 at 2.69"}, "neighbours' mean Bader charges": {"Ni": -0.9, "Si": 0.46}}, {"part": "Ni on Si's site", "neighbours": {"Ni": "3 at 2.49, 1 at 2.50", "Si": "3 at 2.54, 3 at 2.56"}, "Bader charge": -0.07, "Bader volume": 12.3}], "the parts' distances from each other, from an antisite's lattice site": [4.66], "structure": {"elements, in order": "Si62Ni33", "positions": [[-4.0153, -6.7458, -6.7459], [-1.3944, -4.0091, -4.0094], [-1.3534, -4.0294, -6.7232], [-9.4177, -1.3615, -4.0469], [-9.439, -1.322, -6.7457], [-6.7023, -9.4738, -4.0096], [-1.3536, -6.7238, -4.0291], [-9.4178, -4.0467, -1.3616], [-9.3563, -4.0362, -4.036], [-6.7257, -1.354, -1.3542], [-9.4393, -6.7457, -1.3219], [-6.7021, -4.0091, -9.474], [-6.7291, -4.0362, -6.6632], [-4.0472, -1.354, -4.0325], [-4.0494, -1.3563, -6.7316], [-1.3358, -9.4146, -4.044], [-1.3538, -9.433, -6.741], [-9.4078, -6.7151, -4.188], [-6.7295, -6.6631, -4.0365], [-4.047, -4.0327, -1.3541], [-4.1321, -4.0419, -4.0419], [-1.3527, -1.3485, -1.3485], [-1.3464, -1.3417, -4.044], [-9.422, -9.4186, -1.3468], [-9.4167, -9.4328, -4.0291], [-6.7398, -6.7245, -1.3615], [-4.0495, -6.7312, -1.3568], [-1.3358, -4.0438, -9.4146], [-1.3462, -4.0438, -1.3417], [-9.4222, -1.3469, -9.4181], [-9.4243, -1.3562, -1.3566], [-6.7373, -9.4147, -9.4148], [-1.3538, -6.7408, -9.4329], [-9.4077, -4.189, -6.715], [-9.4165, -4.0291, -9.4327], [-6.7398, -1.3616, -6.7245], [-6.7221, -9.433, -6.7235], [-4.0544, -6.7243, -4.0468], [-6.7349, -1.4396, -4.0421], [-4.0418, -9.4317, -1.3487], [-4.0348, -9.4253, -4.0441], [-1.3392, -6.7289, -1.3466], [-6.7349, -4.042, -1.4391], [-4.0417, -1.3484, -9.4319], [-4.0201, -1.3268, -1.327], [-1.3797, -9.4588, -9.4591], [-1.3423, -9.4215, -1.3498], [-9.4223, -6.7292, -9.2858], [-6.7218, -6.7239, -9.4332], [-4.0547, -4.0467, -6.7245], [-4.0346, -4.044, -9.4253], [-1.3392, -1.3468, -6.729], [-1.3421, -1.3503, -9.4214], [-9.4225, -9.2858, -6.7294], [-9.4339, -9.4331, -9.4331], [-6.8812, -6.715, -6.7148], [-6.737, -9.4252, -1.3421], [-4.0396, -6.7291, -9.4181], [-6.7371, -1.3417, -9.4255], [-4.0395, -9.4186, -6.7292], [-4.0429, -9.4215, -9.4215], [-1.2064, -6.7293, -6.7292], [-0.0887, -8.1679, -8.168], [-5.3902, -8.0779, -8.0776], [-2.6746, -5.3887, -8.0821], [0.0016, -2.6975, -8.0772], [-2.6748, -8.0822, -5.3889], [-0.0987, -5.2958, -5.2953], [0.0014, -8.0778, -2.697], [-7.9882, -5.2958, -8.1782], [-5.3745, -2.6814, -8.0975], [-2.7082, -0.0157, -8.0829], [-7.9889, -8.1778, -5.2959], [-5.3512, -5.4449, -5.4449], [-2.7057, -2.6743, -5.3883], [-0.0033, 0.0185, -5.3885], [-5.3746, -8.0971, -2.6818], [-2.7053, -5.388, -2.6746], [-0.0183, -2.6811, -2.6814], [-2.7088, -8.0825, -0.0158], [-0.0033, -5.3884, 0.0187], [-8.0817, 0.0183, -8.0822], [-8.138, -2.6584, -5.4449], [-5.3674, -0.0125, -5.3882], [-8.1381, -5.445, -2.658], [-5.3292, -2.6363, -2.6361], [-2.682, 0.0113, -2.6919], [-8.0819, -8.0823, 0.018], [-5.3672, -5.3882, -0.0124], [-2.6822, -2.6918, 0.011], [-0.0034, -0.0157, -0.0153], [-8.081, -0.0125, -2.6749], [-8.0815, -2.6743, -0.0127], [-5.3851, 0.0114, 0.0111], [-9.4167, -6.7235, -6.7245]]}}}, {"form": 2, "energy, eV": {"r²SCAN": 0.25, "PBEsol": 0.22, "RPBE": 0.17}, "in r²SCAN": {"parts": ["Si vacancy", "Ni on Si's site"], "the parts' distances from each other, from an antisite's lattice site": [3.81], "its vibrations' entropy over form 1's, with thermal expansion, in k": 0.5, "its share of these defects at 300 °C": 0.03}}, {"form": 3, "energy, eV": {"r²SCAN": 0.84, "PBEsol": 0.78, "RPBE": 0.64}, "in r²SCAN": {"parts": ["Si vacancy", "Ni on Si's site"], "the parts' distances from each other, from an antisite's lattice site": [2.69]}}, {"form": 4, "energy, eV": {"r²SCAN": 0.97, "PBEsol": 0.93, "RPBE": 0.73}, "in r²SCAN": {"parts": ["Si vacancy", "Si vacancy", {"part": "Ni interstitial", "neighbours": {"Si": "2 at 2.35, 2 at 2.38, 2 at 2.44", "Ni": "2 at 2.70, 4 at 2.73"}}], "the parts' distances from each other": [3.81, 2.32, 2.32]}}], "hops, with energies likewise": [{"hop": 1, "from form": 2, "to form": 4, "moves": ["Ni goes 2.31 Å along about ⟨1-11⟩, from Si's site to off the sites"], "saddle, eV": {"r²SCAN": 1.57, "PBEsol": 1.54, "RPBE": 1.3}, "r²SCAN Vineyard prefactor from form 1, THz": 1.8}, {"hop": 2, "from form": 2, "to form": 3, "moves": ["Si goes 2.57 Å along about ⟨100⟩, from Si's site to Si's site"], "saddle, eV": {"r²SCAN": 1.57, "PBEsol": 1.48, "RPBE": 1.34}, "r²SCAN Vineyard prefactor from form 1, THz": 4.8}], "directions": {"in any direction": {"the hops in one period of r²SCAN's route, each in some orientation and sense": [2, 2, 2, 2, 1, 1], "limiting hop": {"r²SCAN": 2, "PBEsol": 1, "RPBE": 2}, "migration barrier, eV": {"r²SCAN": 1.57, "PBEsol": 1.54, "RPBE": 1.34, "spread": "0.23 eV, or 16% of their mean size"}, "form 1 isn't on this route, whose barrier from its own lowest form is, in eV": {"r²SCAN": 1.32, "PBEsol": 1.32, "RPBE": 1.16}, "activation energy, with its formation, eV": {"r²SCAN": 3.68, "PBEsol": 3.3, "RPBE": 3.01, "spread": "0.67 eV, or 20% of their mean size"}, "r²SCAN migration volume": 4.1, "rates": {"r²SCAN unstable mode, i THz": 3.9, "r²SCAN Vineyard prefactor from form 1, in the fixed cell, THz": 4.8, "prefactor with thermal expansion, as used, THz": 27.0, "prefactor in a method with another limiting hop or lowest form, from r²SCAN's vibrations of those, with thermal expansion, as used, THz": {"PBEsol": 24.0}, "log10 of the passages over one such saddle each way, per second, over the number of defects in the lowest form": {"100 °C": {"r²SCAN": -7.7, "PBEsol": -7.4, "RPBE": -4.6, "spread": 3.1}, "300 °C": {"r²SCAN": -0.3, "PBEsol": -0.1, "RPBE": 1.7, "spread": 2.0}, "400 °C": {"r²SCAN": 1.7, "PBEsol": 1.9, "RPBE": 3.4, "spread": 1.7}}}, "log10 of the defect's own diffusion coefficient at 300 °C, in cm²/s": {"r²SCAN": -16.1, "PBEsol": -15.7, "RPBE": -14.0}, "limiting saddle, in r²SCAN": {"moving atoms": [{"element": "Si", "off the straight line": 0.47, "neighbours": {"Ni": "1 at 2.15, 1 at 2.22, 1 at 2.57, 1 at 2.77", "Si": "1 at 2.47, 1 at 2.64"}, "Bader charge": 0.5, "Bader volume": 15.2}], "structure": {"elements, in order": "Si62Ni33", "positions": [[-6.7266, -4.0385, -4.0514], [-3.9922, -6.702, -6.7288], [-1.3947, -4.0038, -4.0551], [-9.4266, -1.3586, -4.0572], [-9.4062, -1.3879, -6.7367], [-6.7312, -9.4329, -4.0242], [-1.392, -6.7629, -3.9718], [-9.4138, -4.0442, -1.3631], [-9.3887, -4.032, -4.0749], [-6.7353, -1.3304, -1.3552], [-9.4179, -6.7238, -1.3504], [-6.7208, -4.0005, -9.4384], [-6.7694, -4.0314, -6.7236], [-4.0601, -1.3212, -4.0237], [-4.0478, -1.3528, -6.7273], [-1.3298, -9.4307, -4.0429], [-1.3726, -9.4889, -6.7371], [-9.387, -6.7419, -4.0965], [-6.729, -6.734, -4.048], [-4.0463, -4.0303, -1.337], [-4.0427, -4.0349, -4.0471], [-1.3426, -1.3532, -1.3546], [-1.3397, -1.3633, -4.0609], [-9.4241, -9.4132, -1.3265], [-9.4343, -9.4245, -4.0431], [-6.7144, -6.7246, -1.3105], [-4.0608, -6.7321, -1.3357], [-1.3305, -4.0177, -9.4526], [-1.3533, -4.0384, -1.3711], [-9.3951, -1.3242, -9.4374], [-9.4293, -1.345, -1.3568], [-6.729, -9.3873, -9.4095], [-1.3416, -6.7746, -9.459], [-11.1932, -4.4632, -7.0175], [-9.4099, -4.0309, -9.4151], [-6.7277, -1.3461, -6.7337], [-6.7291, -9.3964, -6.7273], [-4.0416, -6.7347, -4.0442], [-6.7121, -1.3124, -4.0153], [-4.0508, -9.432, -1.3537], [-4.038, -9.4229, -4.0322], [-1.3547, -6.7373, -1.3436], [-6.708, -4.0347, -1.3286], [-4.0506, -1.3549, -9.4338], [-4.0436, -1.3326, -1.3467], [-1.4061, -9.482, -9.4769], [-1.3502, -9.4304, -1.3436], [-9.467, -6.7062, -9.2481], [-6.7196, -6.7122, -9.4205], [-3.9794, -4.0457, -6.728], [-3.9816, -4.0461, -9.3799], [-1.3516, -1.4093, -6.737], [-1.3703, -1.3325, -9.439], [-9.4387, -9.3295, -6.7459], [-9.4254, -9.4428, -9.4374], [-6.9079, -6.6856, -6.7224], [-6.7508, -9.4075, -1.3325], [-4.0021, -6.714, -9.3953], [-6.7325, -1.3517, -9.4194], [-4.0452, -9.4077, -6.7329], [-4.0642, -9.4093, -9.4199], [-1.1938, -6.7904, -6.6997], [-0.1141, -8.2374, -8.1815], [-5.3806, -8.0366, -8.0613], [-2.5755, -5.4017, -8.0693], [0.003, -2.6123, -8.1721], [-2.6875, -8.0964, -5.3765], [-0.0653, -5.4077, -5.1141], [0.0018, -8.0986, -2.6678], [-7.9845, -5.3221, -8.1791], [-5.3654, -2.6908, -8.0886], [-2.7472, -0.0096, -8.0944], [-8.0388, -8.1367, -5.3291], [-5.3774, -5.4013, -5.3865], [-2.7665, -2.6311, -5.3361], [0.0019, 0.0008, -5.3872], [-5.3893, -8.0853, -2.6814], [-2.74, -5.3883, -2.6598], [-0.0002, -2.684, -2.6801], [-2.7315, -8.0929, -0.0289], [-0.0064, -5.3872, -0.0236], [-8.0465, 0.027, -8.0847], [-8.0038, -2.6284, -5.3281], [-5.3786, 0.0251, -5.3812], [-8.0245, -5.3916, -2.6635], [-5.3824, -2.681, -2.6756], [-2.6869, 0.0045, -2.6877], [-8.089, -8.0533, 0.0251], [-5.3454, -5.3716, 0.0278], [-2.7067, -2.6807, -0.0229], [-0.0043, -0.013, -0.0271], [-8.0867, 0.016, -2.6736], [-8.0665, -2.6675, -0.0403], [-5.3996, 0.0116, -0.0004], [-9.5679, -6.7007, -6.8146]]}}}}, "for reference, copper's vacancy, calculated alike": {"migration barrier, eV": {"r²SCAN": 0.81, "PBEsol": 0.82, "RPBE": 0.69}, "activation energy, with its formation, eV": {"r²SCAN": 1.96, "PBEsol": 2.07, "RPBE": 1.68}}, "run_times": ["r²SCAN relaxation of the crystal, and its stresses in each functional, in our DFT code (3 atoms): 18 s on 16 vCPUs (AMD EPYC).", "r²SCAN relaxation in our DFT code, 6 runs (95 to 96 atoms): 11 to 84 s each on 16 vCPUs (AMD EPYC).", "r²SCAN single point, with a search for lower electronic states, in our DFT code, 6 runs (95 to 96 atoms): 15 to 18 s each on one H200.", "PBEsol single point, with a search for lower electronic states, in our DFT code, 6 runs (95 to 96 atoms): 12 to 20 s each on one H200.", "RPBE single point, with a search for lower electronic states, in our DFT code, 7 runs (95 to 96 atoms): 11 to 19 s each on one H200.", "r²SCAN vibrations in our DFT code, 5 runs (95 to 96 atoms): 13 to 753 s each on one H200.", "search for forms and paths on a learned potential (95 atoms): 896 s on 16 vCPUs (AMD EPYC).", "r²SCAN single points on proposed structures in our DFT code, 3 runs (95 atoms): 121 to 199 s each on 16 vCPUs (AMD EPYC).", "r²SCAN climbing-image elastic band in our DFT code, 2 runs (95 atoms): 20 to 25 s each on one H200.", "PBEsol single point, with a search for lower electronic states, in our DFT code (95 atoms): 13 s on one H100.", "r²SCAN single point, with a search for lower electronic states, in our DFT code (95 atoms): 21 s on one H100."]}